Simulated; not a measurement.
{"material": "R-3m PtCoO₂(0001) on Pnma ScAlO₃(100)", "family": "metals on semiconductors and insulators", "design": {"substrate": "ScAlO3", "film": "PtCoO2", "fit": 1}, "method": "One abrupt interface between two stoichiometric slabs in vacuum, at 0 K, with the film strained to the substrate. Indices are on the axes of each space group's standard setting. Each crystal was relaxed beforehand in r²SCAN+rVV10 in VASP. The learned potential PET-MAD ranked its faces and endings, and with D3 chose the arrangement, and but for magnetic metals and some other magnets set the film's thinning and inner displacements and each slab's far face, which DFT holds as they are. r²SCAN+rVV10 in our DFT code (PAW, 480 eV, dipole correction) relaxed up to 6 Å on each side of the interface, and the same atoms of each slab alone, for up to three pairs of endings. The values are those of the pair with the highest work of separation less the cost of its two cuts, which is the potential's less what the bare slabs gain in DFT. Band edges are those of the unstrained bulk crystals in HSE06, plus any spin–orbit shift from r²SCAN in VASP, lined up by the atoms' potentials in each slab's middle, and followed to the interface along any field there.", "check_against_measurements": {"summary": "The barriers were compared with published measurements on 249 pairs, whatever face was measured and with a pair's two barriers related by its measured gap, and were 0.45 eV off for electrons and 0.53 for holes (root mean square), with the largest misses on wide gaps. Their differences between two substrates under one metal beat predicting none, though for electrons only narrowly without the gaps of over 5 eV, but those between two metals on one substrate didn't: they were 0.44 eV off against 0.38, though 70% of those measured at 0.2 eV or more had the right sign. The works were compared with those of 62 pairs, mostly from liquid drops on ceramics or glass and then raised by 28% (the median by which the solid metals' calculated surface energies exceed their liquids' measured surface tensions), and were 0.76 J/m² too high on average, most of all on nitrides, SiC and diamond, and their differences were worse than predicting none (1.04 against 0.54 J/m²). The dipole is unchecked. Where two metals' barriers were calculated to differ by 0.65 eV or more, the measured difference was typically a third of that, so a ranking of metals is the calculation's, and may not hold in real contacts. The 25 electron barriers that were calculated at 0.6 eV or less, with 1.5 eV or more for holes, were 0.5 eV too low on average. About a fifth of the library was added after this comparison: most of its magnets, ordered alloys and semimetals, every crystal of over 24 atoms, and those with Pr, Nd or a noble gas. Eleven electron barriers with those metals, seven of them Cr's, were then 0.77 eV off, or 0.43 without Cr on BN, which was 2.2 eV too low. Three more were stopped unfinished.", "properties": {"electron barrier": {"bar": "missed, with an error in a change of substrate of 0.63 eV, against a bar of 0.40 and 1.31 for predicting no change", "least_change_taken_as_resolved": "0.65 eV"}, "hole barrier": {"bar": "missed, with an error in a change of substrate of 0.80 eV, against a bar of 0.40 and 1.71 for predicting no change", "least_change_taken_as_resolved": "0.8 eV"}}, "failed": {"a barrier's change between two metals on one substrate": "an error of 0.44 eV, against a bar of 0.40 and 0.38 for predicting no change", "work of separation": "an error in a change of 1.04 J/m², against a bar of 0.45 and 0.54 for predicting no change"}}, "known_limit": "Against measurements of liquid metals on crystals with a gap, this method's works of separation did worse than predicting no change. They are those of ideal, clean faces, and can be many times the measured ones, above all on diamond, SiC and nitrides.", "warnings": ["Nothing tests how far the two crystals would react in time, or whether this interface could be grown. Other faces, endings or oxygen contents can give very different values."], "substrate": {"formula": "ScAlO3", "space_group": "Pnma", "lattice_lengths_A": [5.224, 7.183, 4.926], "face": "(100)", "cells_in_the_ending": 1, "outer_planes_before_relaxing": "O₂, ScO at 0.7 Å, Al₂O at 1.1 Å, Sc at 1.4 Å", "on_the_relaxed_bare_face": "each element's outermost atom lies at a depth of 0.0 Å for O, 0.6 Å for Sc and 0.9 Å for Al", "hse06_gap_eV": 6.54, "r2scan_rvv10_gap_without_spin_orbit_coupling_eV": 5.15, "spin_orbit_coupling_included": false, "bare_ionisation_energy_eV": 7.93, "bare_electron_affinity_eV": 1.39}, "film": {"formula": "PtCoO2", "space_group": "R-3m", "lattice_lengths_A": [2.815, 2.815, 17.819], "face": "(0001)", "cells_in_the_ending": 1, "outer_planes_before_relaxing": "Pt, O at 2.0 Å, Co at 3.0 Å", "on_the_relaxed_bare_face": "each element's outermost atom lies at a depth of 0.0 Å for Pt, 2.0 Å for O and 3.0 Å for Co", "note": "The lattice lengths are the unstrained crystal's, and the bare levels the strained film's.", "bare_work_function_eV": 5.11}, "fit": "10 cells of PtCoO₂(0001) on 2 of ScAlO₃(100), with [10-10] along [001], in 70.8 Å² and 220 atoms; the film is strained by +2.1% and +1.0% in the plane and −0.4% along its normal", "values": {"electron_barrier_eV": 3.31, "hole_barrier_eV": 3.23, "work_of_separation_J_per_m2": 3.25, "shortest_distance_across_A": 1.99, "interface_dipole_eV": 0.41}, "standard_errors": {}, "definitions": {"electron_barrier_eV": "The substrate's conduction edge less the Fermi level.", "hole_barrier_eV": "The Fermi level less the substrate's valence edge.", "work_of_separation_J_per_m2": "The energy to part the interface into two relaxed slabs, with the film still strained.", "shortest_distance_across_A": "The shortest distance between an atom of the substrate and one of the film.", "interface_dipole_eV": "How far joining raises the film's levels against the substrate's, from where a common vacuum level puts them."}, "search": ["the learned potential PET-MAD, with D3's dispersion, relaxed 32 placings of 2 pairs of endings, and has a work of separation of 3.12 J/m² for this one", "ScAlO₃ ends, before relaxing and in one cell of its face, in O₂, ScO at 0.7 Å, Al₂O at 1.1 Å, Sc at 1.4 Å", "PtCoO₂ ends, before relaxing and in one cell of its face, in Pt, O at 2.0 Å, Co at 3.0 Å"], "other_endings": [], "bonding": "shortest distance across 1.99 Å (Pt–O, the film's atom first); contacts within 1.17 times their covalent radii and 0.7 Å of both atoms' shortest: Pt–O 8.5 per nm² at 1.99–2.17 Å, Pt–Al 2.8 per nm² at 2.64 Å, Pt–Sc 5.7 per nm² at 2.64–2.93 Å", "structure": {"cell_A": [[4.926, 0.0, 0.0], [0.0, 14.366, 0.0], [0.0, 0.0, 43.2]], "symbols": "O O Sc O Al Al O Sc O O O O Sc O Al Al O Sc O O O O Sc O Al Al O Sc O O O O Sc O Al Al O Sc O O O O Sc O Al Al O Sc O O O O Sc O Al Al O Sc O O O O Sc O Al Al O Sc O O O O Sc O Al Al O Sc O O O O Sc O Al Al O Sc O O O O Sc O Al Al O Sc O O O O Sc O Al Al O Sc O O O O Sc O Al Al O Sc O O O O Sc O Al Al O Sc O O O O Sc O Al Al O Sc O O O Co O Pt O Co O Pt O Co O Pt O Co O Pt O Co O Pt O Co O Pt O Co O Pt O Co O Pt O Co O Pt O Co O Pt O Co O Pt O Co O Pt O Co O Pt O Co O Pt O Co O Pt O Co O Pt O Co O Pt O Co O Pt O Co O Pt O Co O Pt", "substrate_atoms": 140, "positions_from_the_learned_potential_A": [[3.26, 3.43, 7.12], [3.26, 0.16, 7.12], [2.61, 5.39, 7.72], [0.54, 1.8, 7.66], [4.82, 0.12, 8.08], [4.82, 3.47, 8.07], [4.58, 5.39, 8.05], [2.49, 1.8, 8.13], [1.48, 4.02, 8.96], [1.48, 6.75, 8.96], [4.0, 3.17, 9.64], [4.0, 0.42, 9.64], [0.15, 5.39, 10.21], [1.85, 1.8, 10.31], [2.45, 0.03, 10.56], [2.45, 3.56, 10.56], [3.04, 5.39, 10.74], [4.83, 1.8, 10.97], [0.96, 4.04, 11.61], [0.96, 6.74, 11.61], [3.4, 3.16, 12.17], [3.4, 0.43, 12.17], [2.36, 5.39, 12.82], [0.59, 1.8, 12.97], [0.0, 0.0, 13.19], [0.0, 3.59, 13.19], [4.34, 5.39, 13.41], [2.57, 1.8, 13.56], [1.52, 4.03, 14.21], [1.52, 6.75, 14.21], [3.98, 3.16, 14.78], [3.98, 0.43, 14.78], [0.1, 5.39, 15.44], [1.88, 1.8, 15.58], [2.46, 0.0, 15.8], [2.46, 3.59, 15.8], [3.05, 5.39, 16.03], [4.82, 1.8, 16.17], [0.94, 4.03, 16.82], [0.94, 6.75, 16.82], [3.4, 3.16, 17.4], [3.4, 0.43, 17.4], [2.36, 5.39, 18.05], [0.59, 1.8, 18.19], [0.0, 0.0, 18.41], [0.0, 3.59, 18.41], [4.34, 5.39, 18.64], [2.57, 1.8, 18.78], [1.52, 4.03, 19.43], [1.52, 6.75, 19.43], [3.98, 3.16, 20.03], [3.98, 0.44, 20.03], [0.11, 5.35, 20.63], [1.9, 1.8, 20.85], [2.47, 14.36, 21.05], [2.47, 3.6, 21.05], [3.07, 5.39, 21.27], [4.83, 1.8, 21.42], [0.92, 4.04, 22.04], [0.93, 6.72, 22.0], [3.45, 3.2, 22.67], [3.45, 0.4, 22.67], [2.4, 5.46, 23.27], [0.56, 1.8, 23.43], [0.02, 14.34, 23.7], [0.02, 3.62, 23.7], [4.29, 5.55, 24.13], [2.54, 1.8, 23.97], [1.64, 4.02, 24.44], [1.63, 7.03, 24.4], [3.26, 10.62, 7.12], [3.26, 7.34, 7.12], [2.61, 12.57, 7.72], [0.54, 8.98, 7.66], [4.82, 7.3, 8.08], [4.82, 10.66, 8.07], [4.58, 12.57, 8.05], [2.49, 8.98, 8.13], [1.48, 11.2, 8.96], [1.48, 13.94, 8.96], [4.0, 10.35, 9.64], [4.0, 7.61, 9.64], [0.15, 12.57, 10.21], [1.85, 8.98, 10.31], [2.45, 7.21, 10.56], [2.45, 10.75, 10.56], [3.04, 12.57, 10.74], [4.83, 8.98, 10.97], [0.96, 11.22, 11.61], [0.96, 13.92, 11.61], [3.4, 10.34, 12.17], [3.4, 7.62, 12.17], [2.36, 12.57, 12.82], [0.59, 8.98, 12.97], [0.0, 7.18, 13.19], [0.0, 10.77, 13.19], [4.34, 12.57, 13.41], [2.57, 8.98, 13.56], [1.52, 11.21, 14.21], [1.52, 13.93, 14.21], [3.98, 10.34, 14.78], [3.98, 7.62, 14.78], [0.1, 12.57, 15.44], [1.88, 8.98, 15.58], [2.46, 7.18, 15.8], [2.46, 10.77, 15.8], [3.05, 12.57, 16.03], [4.82, 8.98, 16.17], [0.94, 11.21, 16.82], [0.94, 13.93, 16.82], [3.4, 10.34, 17.4], [3.4, 7.62, 17.4], [2.36, 12.57, 18.05], [0.59, 8.98, 18.19], [0.0, 7.18, 18.41], [0.0, 10.77, 18.41], [4.34, 12.57, 18.64], [2.57, 8.98, 18.78], [1.52, 11.21, 19.43], [1.52, 13.93, 19.43], [3.97, 10.33, 19.99], [3.97, 7.62, 19.99], [0.11, 12.61, 20.63], [1.87, 8.98, 20.82], [2.46, 7.17, 21.0], [2.46, 10.79, 21.0], [3.07, 12.57, 21.27], [4.79, 8.98, 21.33], [0.93, 11.24, 22.0], [0.92, 13.91, 22.04], [3.42, 10.35, 22.6], [3.42, 7.61, 22.6], [2.4, 12.5, 23.27], [0.45, 8.98, 23.37], [0.03, 7.19, 23.54], [0.03, 10.77, 23.54], [4.29, 12.41, 24.13], [2.45, 8.98, 23.92], [1.63, 10.93, 24.4], [1.64, 13.94, 24.44], [2.44, 3.24, 36.08], [1.62, 1.81, 35.22], [0.81, 0.37, 34.24], [0.81, 0.36, 32.27], [0.81, 0.34, 30.29], [2.47, 3.24, 29.37], [1.65, 1.8, 28.51], [1.53, 1.79, 26.42], [2.44, 6.12, 36.08], [1.62, 4.68, 35.22], [0.81, 3.24, 34.24], [0.81, 3.24, 32.27], [0.81, 3.26, 30.29], [2.46, 6.11, 29.3], [1.65, 4.65, 28.38], [1.65, 4.44, 26.39], [4.91, 4.68, 36.08], [4.09, 3.24, 35.22], [3.27, 1.81, 34.24], [3.27, 1.8, 32.27], [3.27, 1.8, 30.3], [4.92, 4.67, 29.32], [4.1, 3.22, 28.45], [4.08, 3.12, 26.18], [2.44, 8.99, 36.08], [1.62, 7.55, 35.22], [0.81, 6.12, 34.24], [0.81, 6.11, 32.27], [0.82, 6.12, 30.25], [2.47, 8.98, 29.3], [1.64, 7.55, 28.34], [1.62, 7.37, 26.36], [4.91, 7.55, 36.08], [4.09, 6.12, 35.22], [3.27, 4.68, 34.24], [3.27, 4.67, 32.27], [3.28, 4.7, 30.27], [4.92, 7.55, 29.29], [4.1, 6.09, 28.31], [4.14, 5.9, 26.28], [2.44, 11.86, 36.08], [1.62, 10.42, 35.22], [0.81, 8.99, 34.24], [0.81, 8.98, 32.27], [0.81, 8.98, 30.25], [2.46, 11.85, 29.3], [1.64, 10.41, 28.34], [1.63, 10.59, 26.36], [4.91, 10.42, 36.08], [4.09, 8.99, 35.22], [3.27, 7.55, 34.24], [3.27, 7.55, 32.27], [3.28, 7.54, 30.25], [4.92, 10.41, 29.29], [4.1, 8.98, 28.37], [3.99, 8.97, 26.12], [2.44, 0.37, 36.08], [1.62, 13.3, 35.22], [0.81, 11.86, 34.24], [0.81, 11.86, 32.27], [0.82, 11.85, 30.25], [2.47, 0.36, 29.37], [1.65, 13.32, 28.38], [1.65, 13.52, 26.39], [4.91, 13.3, 36.08], [4.09, 11.86, 35.22], [3.27, 10.42, 34.24], [3.27, 10.42, 32.27], [3.28, 10.42, 30.25], [4.92, 13.3, 29.32], [4.1, 11.88, 28.31], [4.14, 12.06, 26.28], [4.91, 1.81, 36.08], [4.09, 0.37, 35.22], [3.27, 13.3, 34.24], [3.27, 13.29, 32.27], [3.28, 13.27, 30.27], [4.92, 1.8, 29.37], [4.1, 0.38, 28.45], [4.08, 0.47, 26.18]], "relaxed_positions_A": [[3.26, 3.43, 7.12], [3.26, 0.16, 7.12], [2.61, 5.39, 7.72], [0.54, 1.8, 7.66], [4.82, 0.12, 8.08], [4.82, 3.47, 8.07], [4.58, 5.39, 8.05], [2.49, 1.8, 8.13], [1.48, 4.02, 8.96], [1.48, 6.75, 8.96], [4.0, 3.17, 9.64], [4.0, 0.42, 9.64], [0.15, 5.39, 10.21], [1.85, 1.8, 10.31], [2.45, 0.03, 10.56], [2.45, 3.56, 10.56], [3.04, 5.39, 10.74], [4.83, 1.8, 10.97], [0.96, 4.04, 11.61], [0.96, 6.74, 11.61], [3.4, 3.16, 12.17], [3.4, 0.43, 12.17], [2.36, 5.39, 12.82], [0.59, 1.8, 12.97], [0.0, 0.0, 13.19], [0.0, 3.59, 13.19], [4.34, 5.39, 13.41], [2.57, 1.8, 13.56], [1.52, 4.03, 14.21], [1.52, 6.75, 14.21], [3.98, 3.16, 14.78], [3.98, 0.43, 14.78], [0.1, 5.39, 15.44], [1.88, 1.8, 15.58], [2.46, 0.0, 15.8], [2.46, 3.59, 15.8], [3.05, 5.39, 16.03], [4.82, 1.8, 16.17], [0.94, 4.03, 16.82], [0.94, 6.75, 16.82], [3.4, 3.16, 17.4], [3.4, 0.43, 17.4], [2.36, 5.39, 18.05], [0.59, 1.8, 18.19], [0.0, 0.0, 18.41], [0.0, 3.59, 18.41], [4.34, 5.39, 18.64], [2.57, 1.8, 18.78], [1.52, 4.03, 19.43], [1.52, 6.75, 19.43], [3.99, 3.16, 20.03], [3.99, 0.44, 20.03], [0.11, 5.34, 20.64], [1.89, 1.8, 20.84], [2.47, 14.37, 21.06], [2.47, 3.59, 21.06], [3.07, 5.38, 21.27], [4.83, 1.8, 21.46], [0.91, 4.03, 22.05], [0.92, 6.71, 22.0], [3.44, 3.18, 22.68], [3.44, 0.41, 22.68], [2.39, 5.47, 23.28], [0.58, 1.8, 23.46], [0.01, 14.34, 23.74], [0.01, 3.62, 23.74], [4.28, 5.57, 24.15], [2.57, 1.8, 24.04], [1.62, 4.04, 24.46], [1.62, 7.04, 24.41], [3.26, 10.62, 7.12], [3.26, 7.34, 7.12], [2.61, 12.57, 7.72], [0.54, 8.98, 7.66], [4.82, 7.3, 8.08], [4.82, 10.66, 8.07], [4.58, 12.57, 8.05], [2.49, 8.98, 8.13], [1.48, 11.2, 8.96], [1.48, 13.94, 8.96], [4.0, 10.35, 9.64], [4.0, 7.61, 9.64], [0.15, 12.57, 10.21], [1.85, 8.98, 10.31], [2.45, 7.21, 10.56], [2.45, 10.75, 10.56], [3.04, 12.57, 10.74], [4.83, 8.98, 10.97], [0.96, 11.22, 11.61], [0.96, 13.92, 11.61], [3.4, 10.34, 12.17], [3.4, 7.62, 12.17], [2.36, 12.57, 12.82], [0.59, 8.98, 12.97], [0.0, 7.18, 13.19], [0.0, 10.77, 13.19], [4.34, 12.57, 13.41], [2.57, 8.98, 13.56], [1.52, 11.21, 14.21], [1.52, 13.93, 14.21], [3.98, 10.34, 14.78], [3.98, 7.62, 14.78], [0.1, 12.57, 15.44], [1.88, 8.98, 15.58], [2.46, 7.18, 15.8], [2.46, 10.77, 15.8], [3.05, 12.57, 16.03], [4.82, 8.98, 16.17], [0.94, 11.21, 16.82], [0.94, 13.93, 16.82], [3.4, 10.34, 17.4], [3.4, 7.62, 17.4], [2.36, 12.57, 18.05], [0.59, 8.98, 18.19], [0.0, 7.18, 18.41], [0.0, 10.77, 18.41], [4.34, 12.57, 18.64], [2.57, 8.98, 18.78], [1.52, 11.21, 19.43], [1.52, 13.93, 19.43], [3.96, 10.33, 19.98], [3.96, 7.62, 19.98], [0.11, 12.62, 20.64], [1.87, 8.98, 20.8], [2.46, 7.17, 21.0], [2.46, 10.79, 21.0], [3.07, 12.58, 21.27], [4.79, 8.98, 21.33], [0.92, 11.24, 22.0], [0.92, 13.92, 22.05], [3.41, 10.35, 22.59], [3.41, 7.61, 22.59], [2.39, 12.49, 23.28], [0.46, 8.98, 23.33], [0.02, 7.2, 23.54], [0.03, 10.76, 23.54], [4.28, 12.38, 24.15], [2.45, 8.98, 23.93], [1.62, 10.92, 24.41], [1.62, 13.92, 24.46], [2.47, 3.24, 36.09], [1.65, 1.8, 35.24], [0.84, 0.37, 34.26], [0.84, 0.36, 32.28], [0.84, 0.34, 30.3], [2.5, 3.24, 29.37], [1.7, 1.8, 28.5], [1.41, 1.8, 26.46], [2.47, 6.11, 36.09], [1.65, 4.68, 35.24], [0.84, 3.24, 34.26], [0.84, 3.24, 32.28], [0.84, 3.25, 30.3], [2.48, 6.11, 29.31], [1.67, 4.65, 28.39], [1.65, 4.45, 26.4], [4.93, 4.68, 36.09], [4.12, 3.24, 35.24], [3.3, 1.8, 34.26], [3.3, 1.8, 32.28], [3.31, 1.8, 30.32], [4.94, 4.66, 29.33], [4.13, 3.22, 28.45], [4.05, 3.14, 26.18], [2.47, 8.99, 36.09], [1.65, 7.55, 35.24], [0.84, 6.11, 34.26], [0.84, 6.11, 32.28], [0.84, 6.11, 30.27], [2.5, 8.98, 29.31], [1.66, 7.54, 28.36], [1.63, 7.35, 26.38], [4.93, 7.55, 36.09], [4.12, 6.11, 35.24], [3.3, 4.68, 34.26], [3.3, 4.67, 32.28], [3.3, 4.69, 30.29], [4.94, 7.55, 29.31], [4.13, 6.09, 28.31], [4.14, 5.91, 26.29], [2.47, 11.86, 36.09], [1.65, 10.42, 35.24], [0.84, 8.99, 34.26], [0.84, 8.98, 32.28], [0.83, 8.98, 30.27], [2.48, 11.85, 29.31], [1.66, 10.42, 28.36], [1.64, 10.61, 26.38], [4.93, 10.42, 36.09], [4.12, 8.99, 35.24], [3.3, 7.55, 34.26], [3.3, 7.55, 32.28], [3.3, 7.54, 30.27], [4.94, 10.41, 29.31], [4.13, 8.98, 28.39], [3.92, 8.97, 26.12], [2.47, 0.37, 36.09], [1.65, 13.3, 35.24], [0.84, 11.86, 34.26], [0.84, 11.86, 32.28], [0.85, 11.85, 30.27], [2.5, 0.35, 29.37], [1.67, 13.31, 28.39], [1.65, 13.51, 26.4], [4.93, 13.3, 36.09], [4.12, 11.86, 35.24], [3.3, 10.42, 34.26], [3.3, 10.42, 32.28], [3.3, 10.42, 30.27], [4.94, 13.29, 29.33], [4.13, 11.87, 28.31], [4.14, 12.05, 26.29], [4.93, 1.8, 36.09], [4.12, 0.37, 35.24], [3.3, 13.3, 34.26], [3.3, 13.29, 32.28], [3.3, 13.27, 30.29], [4.94, 1.8, 29.38], [4.13, 0.38, 28.45], [4.05, 0.45, 26.18]], "largest_force_eV_per_A": 0.061}, "run_times": ["structure search with the learned potential PET-MAD and D3 (220 atoms): 747 s on 16 vCPUs (AMD EPYC).", "r²SCAN+rVV10 potentials and edges of a bulk crystal in our DFT code (20 atoms): 5 s on 16 vCPUs (AMD EPYC).", "HSE06 band edges of a bulk crystal in our DFT code (20 atoms): 11 s on 16 vCPUs (AMD EPYC).", "r²SCAN+rVV10 relaxation of a slab in our DFT code, 3 runs (80 to 220 atoms): 138 to 1,373 s each on 16 vCPUs (AMD EPYC).", "r²SCAN+rVV10 single point of a slab in our DFT code, 3 runs (80 to 220 atoms): 119 to 614 s each on 16 vCPUs (AMD EPYC, Intel Xeon)."]}